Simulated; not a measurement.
{"film": "amorphous In–Ga–Zn oxide (In:Ga:Zn = 1:1:4)", "defect": "an added N₂ molecule", "series": "N₂ molecules in amorphous In–Ga–Zn oxide (In:Ga:Zn = 1:1:4), from site to site", "method": "Plane-wave PAW DFT in our DFT code, at the one k-point (¼, ¼, ¼) and at the film's own fixed lattice. r²SCAN found the structures, with the middle of a smooth cutoff at 330 eV in the searches and then at 540 eV. HSE06, DD-PBE0 and HISS are single points at those structures, at 510 eV. DD-PBE0 has 1/ε∞ = 0.272 of exact exchange, by the film's calculated ε∞, and HISS is a double range-separated hybrid. An even number of electrons was relaxed without spin, and then tested for a lower magnetic state in r²SCAN, but not in the hybrids. \"HSE06, relaxed\" is no single point, but has each structure converged again in HSE06. At each charge DFT relaxed starting structures about the site. Where a first round of those gave a form of the wanted sort, with an even number of electrons, a learned potential proposed more. The lowest form of that sort was taken, which needn't be the lowest in the cell. Where hops were searched, it then settled, step by step, into any lower minimum that it reaches with its charge kept, either over less than 0.2 eV or, if that minimum is no hop away, by a way no higher than its lowest hop. The film wasn't annealed about it. Only whole, neutral N₂ was searched. The first starts lay within about 3.5 Å of the chosen O, and were followed wherever they relaxed to. No dispersion correction was added, which would lower a molecule's energy in the film. Its turning and rattling are treated as harmonic vibrations, which is crude in a wide void. A hop moves the defect by over 1.5 Å, or changes which anions are bonded to each other. It keeps its charge all the way, and in r²SCAN has a barrier back of at least 0.15 eV. Ways on which the charge leaves for a band weren't aimed at, and don't count. A hop may only cross the void that it's in, and leaving that can take several times as much, so the lowest doesn't show how mobile it is. It starts beside its cell's widest void, so the barriers to leaving that are probably higher than those between narrower places. A hop's barrier is r²SCAN's highest saddle over the start, with no zero-point energy or correction for images. Where it has several, those within 0.1 eV of that one were tested too, and some lower ones, as where its prefactor is large. Its rate adds the waiting time over any of them that lengthens the wait by a quarter or more in some method. An untested one may still be the slowest. A rate is along that one way, and counts no time in any minimum but the start. A hop's end may fall further. A single hop may be undone, so these aren't the activation energies of diffusion. Climbing-image nudged elastic bands (NEBs) ran towards the likeliest neighbouring minima. A saddle was sought at each hump, and any that converged was relaxed down both sides, until saddles, or NEBs with no hump, joined the two ends, or a few rounds had run. The lowest hops found are given, with each sort of end in turn. Rates are from harmonic transition-state theory with quantum modes and no thermal expansion, times Skodje and Truhlar's tunnelling factor for a parabolic barrier. A prefactor is one saddle's rate divided by exp(−barrier/kT), so it includes the zero-point energy, which the barrier leaves out. Every method's rate has r²SCAN's prefactor, in which any other mode within 15 cm⁻¹ of zero counts as 15. The modes are the whole cell's, at the lower cutoff. Structures and charges are r²SCAN's. A way that was still unjoined after a few rounds of NEBs was dropped, unless those put it under every joined hop, in which case more were run. In, Ga and Zn count as bonded to O, F or N within 2.65, 2.35 and 2.5 Å, and to Cl within 0.35 more. Two anions are bonded within 2.1 Å, or 2.3 with Cl. A metal's count of O leaves out an added O₂. Its bond to O is broken or made if it passes that length by 0.15 Å on both sides.", "film's_making": "The film is modelled by 6 cubic, periodic and stoichiometric cells of 156 atoms, with no surface and no hydrogen of their own. A learned potential cooled each from a melt, at 10 K/ps from 1,900 to 700 K, at no pressure. 2 more of this film's cells were dropped for beginning to crystallise. r²SCAN relaxed the cells to zero pressure, though a cube keeps a shear stress of about 1 GPa, and aged them: it put a vacancy (neutral, and +2) or a proton at each O, or a hydride beside each metal atom, relaxed, undid that and relaxed again, and kept any form that was over 0.04 eV lower with no O–O or metal–metal bond. A wider search can still find lower ones. A sputtered or ALD film isn't made so, and its structure may differ.", "known_errors": "At 14 sites of seven such defects in two compositions, r²SCAN's search was repeated with about twice the starts and paths. Two, of F and Cl in an O's place, found lower starts and hadn't ended. Of the others' 14 lowest barriers, eight stayed within 0.05 eV, and six fell, by 3 to 23%, so a lower hop is often missed. Converged again in cells four times as large, in r²SCAN at the lower cutoff, 13 barriers moved by 0.06 eV (root mean square; 4% of their mean), and one of them by about 20%. Another, which moves 26 atoms, didn't converge there. At the same structures, 94 r²SCAN barriers, none of them O₂'s, differed in VASP by 0.05 eV (root mean square; 4% of their mean), and the oxide ion's by 9%. Against the RPA at the same structures, 131 barriers of F, Cl, N₂ and the oxide ion differed by 8% in r²SCAN, 4% in HSE06, 5% in DD-PBE0 and 14% in HISS (root mean squares, over their mean of 1.3 eV). These defects' prefactors weren't tested, and nor was the harmonic approximation.", "lab_check": "We know of no measured barrier or rate that is surely this defect's, so these values are unchecked.", "cell": {"atoms": "In12 Ga12 Zn48 O84", "side_Å": 12.43, "film's_density_g/cm³": 5.7}, "site": "cell 2, site 75, an O that was chosen beside its cell's widest void", "charges": [{"charge": "0", "start": {"it_is": "an N₂ molecule", "bonds": ["N–N at 1.096 Å"], "its_anions": [{"atom": "N", "its_metals_(and_how_many_O_each_has)": "none", "Bader_charge_e": -0.01}, {"atom": "N", "its_metals_(and_how_many_O_each_has)": "Zn at 2.46 Å (4 O)", "Bader_charge_e": -0.09}]}, "search": "36 relaxations at neighbouring places, 45 NEBs and 28 saddles, some of which may be the same", "hops": [{"hop": "N₂ moves to another place", "its_move_Å": 2.31, "saddles_on_the_way": 5, "film's_change": {"furthest_move": "N by 2.88 Å", "move_over_0.5_Å": "2 N, 2 O and 4 Zn", "bonds_broken": "3 Zn–O", "bonds_made": "4 Zn–O"}, "saddle": {"its_unstable_mode_moves_most": "Zn", "bonds": ["N–N at 1.100 Å"], "its_anions": [{"atom": "N", "its_metals_(and_how_many_O_each_has)": "Zn at 2.45 Å (4 O)", "Bader_charge_e": -0.07}, {"atom": "N", "its_metals_(and_how_many_O_each_has)": "Zn at 2.33 Å (3 O)", "Bader_charge_e": -0.09}], "moving_O's_metals": "Zn at 1.90 Å (4 O), Zn at 1.91 Å (4 O), Zn at 2.07 Å (4 O)", "atoms_within_3.5_Å_of_the_moving_O_xyz": "O 0.00 0.00 0.00; Zn -0.33 -0.31 1.84; Zn 1.75 0.72 -0.26; Zn 0.09 -2.01 -0.48; N -0.91 -0.15 -2.23; Zn -2.12 1.31 -0.89; N 0.10 -0.14 -2.67; O 0.16 -2.41 1.51; O -2.20 -0.79 1.85; O 2.54 1.41 1.43; O 1.92 2.31 -1.38; O -1.70 -2.75 -0.86; O 3.10 -0.20 -1.44; O 0.10 0.76 3.38; O 1.03 -2.60 -2.07; Zn -2.08 -2.61 1.05", "imaginary_wavenumber_cm⁻¹": 84}, "end": {"it_is": "an N₂ molecule", "bonds": ["N–N at 1.097 Å"], "its_anions": [{"atom": "N", "its_metals_(and_how_many_O_each_has)": "none", "Bader_charge_e": -0.08}, {"atom": "N", "its_metals_(and_how_many_O_each_has)": "Zn at 2.48 Å (5 O)", "Bader_charge_e": 0.0}]}, "end_over_the_start_eV": {"r²SCAN": 0.72, "HSE06": 0.74, "DD-PBE0": 0.72, "HISS": 0.65, "HSE06, relaxed": 0.74}, "barrier_eV": {"r²SCAN": 0.91, "HSE06": 0.91, "DD-PBE0": 0.9, "HISS": 0.8, "HSE06, relaxed": 0.91}, "barrier's_range_across_methods": {"eV": 0.11, "percent_of_their_mean": 12}, "zero-point_change_eV": 0.04, "rates": {"100 °C": {"prefactor_THz": 1.4, "log10_of_the_rate_per_second": {"r²SCAN": -0.1, "HSE06": -0.2, "DD-PBE0": 0.0, "HISS": 1.3, "HSE06, relaxed": -0.2}, "range_in_decades": 1.5}, "250 °C": {"prefactor_THz": 1.8, "log10_of_the_rate_per_second": {"r²SCAN": 3.5, "HSE06": 3.5, "DD-PBE0": 3.6, "HISS": 4.5, "HSE06, relaxed": 3.4}, "range_in_decades": 1.1}, "400 °C": {"prefactor_THz": 1.9, "log10_of_the_rate_per_second": {"r²SCAN": 5.5, "HSE06": 5.5, "DD-PBE0": 5.5, "HISS": 6.3, "HSE06, relaxed": 5.4}, "range_in_decades": 0.8}}}], "barriers_of_the_other_hops_that_were_found,_in_r²SCAN_at_the_lower_cutoff_eV": [0.97, 2.35, 3.18], "notes": ["While its hops were searched, it settled 0.26 eV under the first search's lowest form, in r²SCAN, and they start from there."]}], "note_on_the_runs": "A run of rough relaxations has up to four, with the time of all and the steps of the longest.", "run_times": ["rough r²SCAN relaxations of a search, in our DFT code, 9 runs (158 atoms): 593 to 1,181 s each on 4 vCPUs (AMD EPYC, AMD EPYC 9755, Intel Xeon).", "rough r²SCAN bands, with their saddles and descents, in our DFT code, 45 runs (158 atoms): 149 to 5,536 s each on 4 vCPUs (AMD EPYC, AMD EPYC 9755, Intel Xeon).", "r²SCAN saddle search and single point, in our DFT code (158 atoms): 228 s on 8 vCPUs (AMD EPYC).", "single points in HSE06, DD-PBE0, HISS, with the search for lower states, in our DFT code, 2 runs (158 atoms): 37 s each on one H100.", "HSE06 saddle search and single point, in our DFT code (158 atoms): 27 s on one H100.", "r²SCAN relaxation and single point, in our DFT code (158 atoms): 178 s on 8 vCPUs (AMD EPYC).", "HSE06 relaxation and single point, in our DFT code (158 atoms): 22 s on one H100.", "the whole cell's rough r²SCAN force constants, by finite differences, in our DFT code, 3 runs (158 atoms): 162 to 183 s each on one H100.", "single points in r²SCAN, HSE06, DD-PBE0, HISS, with the search for lower states, in our DFT code, 2 runs (158 atoms): 43 to 63 s each on one H100."]}